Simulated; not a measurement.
{"material": "amorphous Ge₃₀As₁₆S₅₄", "family": "chalcogenide glasses", "design": {"Ge": 30, "As": 16, "Sb": 0, "Si": 0, "Ga": 0, "chalcogens": {"S": 100}}, "nominal_atomic_percent": {"Ge": 30, "As": 16, "S": 54.0}, "method": "One small cell of this glass, which a learned potential quenched from the melt. r²SCAN-D3 in the DFT code relaxed the atoms without spin, in a cell whose volume the potential had set, and HSE06 was run on the result. A gap lies between a cell's highest filled and lowest empty levels at Γ. The gap without tail states leaves about four orbitals per hundred atoms out of each band. The formation energy is from the elements' crystals, with no correction. The quench is many orders of magnitude faster than any real melt's, and the glass has no hydrogen or pores, so a deposited film may be denser or lighter. This composition may crystallise or unmix when it is really melted. In tests r²SCAN-D3 lowered the potential's resting cells by 20 to 75 meV/atom, so the potential's structures are approximate.", "check_against_measurements": "None of these values has been checked against measurements.", "atoms_in_the_cell": {"As": 12, "Ge": 24, "S": 43}, "shows_crystalline_order": false, "formation_energy_ev_per_atom": -0.177, "r2scan_gap_ev": 1.073, "r2scan_gap_without_tail_states_ev": 1.688, "hse06_gap_ev": 1.527, "hse06_gap_without_tail_states_ev": 2.229, "relaxation": {"converged": true, "steps": 23, "energy_change_ev": -2.412, "largest_force_left_ev_per_angstrom": 0.057}, "structure_from_the_learned_potential": {"cubic_cell_side_angstrom": 12.866, "positions_angstrom": {"As": [[6.926, 7.717, 4.283], [0.321, 10.255, 1.925], [6.808, 6.733, 8.208], [10.36, 8.364, 3.957], [9.714, 3.688, 7.89], [10.96, 1.53, 7.527], [5.852, 2.99, 5.309], [9.015, 6.324, 4.392], [6.466, 12.534, 9.028], [5.458, 6.649, 6.066], [11.749, 4.652, 6.742], [4.889, 2.79, 7.643]], "Ge": [[8.573, 11.653, 11.019], [11.286, 8.641, 6.231], [8.141, 3.541, 1.707], [2.512, 3.046, 11.137], [0.683, 3.402, 0.034], [2.303, 1.759, 2.202], [11.263, 4.744, 1.474], [12.484, 7.206, 3.736], [3.477, 3.45, 4.869], [6.302, 0.626, 4.86], [8.979, 0.444, 3.568], [5.134, 5.269, 10.571], [12.703, 10.597, 8.722], [12.297, 1.318, 9.592], [2.03, 12.244, 10.304], [8.635, 8.266, 12.711], [3.257, 8.476, 3.72], [5.752, 10.275, 6.315], [11.07, 4.411, 9.769], [9.622, 10.864, 1.182], [5.779, 3.718, 12.605], [10.563, 7.931, 9.65], [2.53, 5.273, 3.452], [3.115, 11.341, 2.163]], "S": [[9.782, 2.433, 2.8], [5.451, 7.401, 9.836], [6.276, 4.402, 8.714], [9.739, 12.608, 12.659], [2.913, 5.053, 10.23], [12.238, 4.966, 3.526], [0.039, 5.012, 8.678], [0.519, 1.296, 0.976], [1.436, 11.276, 3.649], [4.689, 12.142, 5.636], [2.665, 3.903, 1.495], [12.507, 2.577, 6.262], [4.272, 6.576, 2.849], [1.907, 11.19, 8.239], [5.972, 3.572, 2.082], [11.295, 2.626, 11.131], [0.917, 7.99, 2.064], [8.933, 5.72, 2.109], [12.689, 8.586, 9.725], [4.204, 8.571, 6.259], [10.234, 6.109, 10.954], [8.772, 12.683, 9.065], [10.416, 11.649, 3.137], [10.752, 9.068, 0.522], [7.598, 9.992, 1.137], [1.688, 1.689, 9.37], [3.082, 3.966, 7.036], [4.487, 2.074, 11.658], [0.442, 7.741, 5.791], [6.403, 12.079, 11.252], [9.983, 7.364, 7.546], [1.942, 10.65, 0.393], [12.241, 12.062, 10.444], [6.942, 0.108, 2.753], [6.176, 10.359, 8.483], [7.976, 3.099, 12.378], [7.611, 9.642, 5.247], [8.944, 9.406, 10.491], [11.294, 10.753, 6.993], [8.36, 0.355, 5.741], [2.132, 1.7, 4.408], [4.038, 0.451, 1.756], [4.728, 9.927, 2.659]]}}, "structure_relaxed_by_dft": {"cubic_cell_side_angstrom": 12.866, "positions_angstrom": {"As": [[6.931, 7.913, 4.258], [0.016, 10.155, 2.306], [6.752, 6.957, 8.4], [10.364, 8.257, 3.968], [9.762, 3.231, 8.085], [10.867, 1.024, 7.639], [6.028, 3.195, 5.338], [8.894, 6.299, 4.257], [5.583, 12.217, 9.459], [5.554, 6.859, 6.065], [11.552, 4.091, 6.556], [5.119, 3.04, 7.642]], "Ge": [[8.003, 12.048, 11.207], [11.298, 8.135, 6.257], [8.068, 3.947, 1.613], [2.671, 2.744, 11.279], [0.784, 3.539, 12.833], [2.107, 2.034, 2.495], [11.411, 3.956, 1.582], [12.444, 7.011, 3.634], [3.629, 3.75, 4.907], [6.315, 0.781, 4.973], [8.801, 0.583, 3.484], [5.028, 5.303, 10.603], [0.088, 10.196, 8.519], [12.68, 1.024, 9.432], [2.292, 11.787, 10.102], [9.02, 8.758, 12.153], [3.217, 8.57, 3.553], [5.884, 10.359, 6.383], [11.395, 4.016, 9.721], [9.565, 11.163, 1.074], [5.918, 3.767, 12.403], [10.86, 7.71, 9.746], [2.664, 5.56, 3.459], [2.777, 11.478, 2.188]], "S": [[9.401, 2.787, 3.047], [5.165, 7.438, 9.973], [6.492, 4.611, 8.859], [9.104, 0.215, 12.847], [2.889, 4.831, 10.379], [12.397, 4.763, 3.446], [0.213, 4.204, 8.263], [0.09, 1.802, 1.499], [1.388, 11.245, 3.897], [4.806, 12.274, 5.88], [2.749, 3.981, 1.578], [11.875, 1.866, 5.86], [4.493, 6.74, 2.821], [1.99, 11.118, 7.876], [5.867, 3.808, 1.8], [11.848, 2.26, 11.144], [0.75, 7.938, 1.973], [8.902, 6.009, 1.962], [0.328, 8.2, 9.349], [4.32, 8.727, 6.165], [11.091, 5.72, 11.033], [7.497, 0.606, 9.522], [10.384, 11.997, 3.022], [11.033, 9.761, 0.231], [7.776, 9.919, 1.026], [2.11, 1.356, 9.419], [3.3, 4.184, 7.134], [4.808, 2.011, 11.574], [0.483, 7.373, 5.666], [5.844, 11.49, 11.572], [10.237, 6.717, 7.605], [1.261, 10.954, 0.614], [12.641, 11.716, 10.312], [6.72, 0.317, 2.802], [6.385, 10.263, 8.526], [8.162, 3.6, 12.26], [7.759, 9.765, 5.35], [9.108, 10.382, 10.379], [11.285, 10.272, 7.044], [8.424, 0.464, 5.69], [2.212, 1.97, 4.685], [3.577, 0.614, 1.632], [4.459, 10.09, 2.277]]}}, "run_times": ["a learned potential's quench at 0.5 K/ps in LAMMPS, 4 melts to a run, 4 runs (400 atoms): 7,191 to 7,351 s each on 4 vCPUs (AMD EPYC).", "a learned potential's quench of 6 small cells in LAMMPS (79 atoms): 273 s on 4 vCPUs (AMD EPYC).", "r²SCAN-D3 relaxation, 6 runs (76 to 82 atoms): 50 to 278 s each on 16 vCPUs (AMD EPYC, Intel Xeon).", "r²SCAN-D3 single point, 6 runs (76 to 82 atoms): 6 to 24 s each on 16 vCPUs (AMD EPYC, Intel Xeon).", "HSE06 single point, 6 runs (76 to 82 atoms): 15 to 51 s each on 16 vCPUs (AMD EPYC)."]}